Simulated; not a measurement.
{"series": "Ions by the loss of Cl from TiCl₃₋ₙ(OH)ₙ, in the gas", "what_changes": "the number of Cl ligands that OH replaces, n", "about": "These values are gathered from the members' own records, and the series may have further members that aren't given here. A pair of members is compared in the methods that have both. The methods disagree on it if two put it in opposite orders, each by more than any stated margin, and it's otherwise too close to tell if one is within that margin. Signs are counted likewise. A percentage is null where the mean size is within the margin. Agreement between methods doesn't show that they're right.", "quantities": [{"quantity": "the threshold at 0 K of dissociative attachment, with the electron on what is lost, in eV", "methods_and_checks": ["A threshold is the least energy that an electron has to bring for the parts at rest, with no barrier or resonance calculated, and a negative one means that the step gives out energy. Single points in PySCF, in a triple-zeta basis with diffuse functions (quadruple zeta for CCSD(T)), on ωB97X-D3(BJ) structures, with a shared spin–orbit shift and, unless the value is vertical, zero-point energy. A member may never have been made. Each ion has the lowest form that any start reached. Other isomers weren't searched for, and may lie lower. Thresholds of attachment aren't checked against measurements."], "members": [{"member": "e⁻ + TiCl3 → TiCl2 + Cl⁻", "ωB97M-V": 0.8, "PBE0-D3(BJ)": 0.94, "r²SCAN-D4": 1.13, "B2GP-PLYP-D3(BJ)": 0.96, "CCSD(T)": 1.04}, {"member": "e⁻ + TiCl2(OH) → TiCl(OH) + Cl⁻", "ωB97M-V": 1.06, "PBE0-D3(BJ)": 1.15, "r²SCAN-D4": 1.28, "B2GP-PLYP-D3(BJ)": 1.16, "CCSD(T)": 1.25}, {"member": "e⁻ + TiCl(OH)2 → Ti(OH)2 + Cl⁻", "ωB97M-V": 1.26, "PBE0-D3(BJ)": 1.3, "r²SCAN-D4": 1.4, "B2GP-PLYP-D3(BJ)": 1.31, "CCSD(T)": 1.41}], "agreement": {"margin": 0.05, "all methods": {"on_each_member's_sign": {"agree": 3, "disagree": 0}, "on_each_pair's_order": {"agree": 3, "disagree": 0}}, "PBE0-D3(BJ) against ωB97M-V": {"on_each_member's_sign": {"agree": 3, "disagree": 0}, "on_each_pair's_order": {"agree": 3, "disagree": 0}, "mean_difference": 0.09, "mean_absolute_difference_as_percent_of_the_mean_size": 8.7, "mean_absolute_difference_in_changes_between_members_as_percent_of_their_mean_size": 21.7}, "r²SCAN-D4 against ωB97M-V": {"on_each_member's_sign": {"agree": 3, "disagree": 0}, "on_each_pair's_order": {"agree": 3, "disagree": 0}, "mean_difference": 0.23, "mean_absolute_difference_as_percent_of_the_mean_size": 22.1, "mean_absolute_difference_in_changes_between_members_as_percent_of_their_mean_size": 41.3}, "B2GP-PLYP-D3(BJ) against ωB97M-V": {"on_each_member's_sign": {"agree": 3, "disagree": 0}, "on_each_pair's_order": {"agree": 3, "disagree": 0}, "mean_difference": 0.103, "mean_absolute_difference_as_percent_of_the_mean_size": 9.9, "mean_absolute_difference_in_changes_between_members_as_percent_of_their_mean_size": 23.9}, "CCSD(T) against ωB97M-V": {"on_each_member's_sign": {"agree": 3, "disagree": 0}, "on_each_pair's_order": {"agree": 3, "disagree": 0}, "mean_difference": 0.193, "mean_absolute_difference_as_percent_of_the_mean_size": 18.6, "mean_absolute_difference_in_changes_between_members_as_percent_of_their_mean_size": 19.6}}}]}